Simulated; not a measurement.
{"formula": "Cu3Cr8GeS16", "space_group": "R3m", "property": "Bader charges", "method": {"name": "r²SCAN, with Bader's analysis of the density", "program": "our DFT code", "known_error": "In our tests on over 100 crystals, our DFT code's and VASP's mean charges of an element differed by 0.01 e in the median, and by about 0.3 e at most, in perchlorates, where our DFT code's match a calculation with all the electrons."}, "notes": ["Sites are numbered by element in the order of the structure's list, and are given only where an element's atoms differ by 0.05 e or more.", "A Bader charge is not an oxidation state: in a salt it's usually smaller, and in an alloy it also counts how the atoms share the space.", "Our own script averages the atoms' charges, and gives any maximum of the density on a bond between two like atoms of a non-metal or metalloid to those atoms.", "Electrons between the atoms, as in an electride, count as an atom's unless the density has a maximum there.", "The remaining notes are on the crystal's structure and ground state.", "Without a U, r²SCAN can turn an insulating sulfide or selenide with moments into a metal, as r²SCAN did GaV₄S₈ in our tests, though most such metals had no gap in HSE06 either.", "r²SCAN can give a metal moments that are too large, or that the real one lacks, and can choose the wrong order."], "caution": "The crystal's structure or ground state is in some doubt; see the notes after the results.", "structure": {"cell": {"a": 7.016, "c": 34.208}, "sites": [["Cu", "3a", 0, 0, 0], ["Cu", "3a", 0, 0, 0.1247], ["Cu", "3a", 0, 0, 0.5003], ["Cr", "3a", 0, 0, 0.3154], ["Cr", "3a", 0, 0, 0.8107], ["Cr", "9b", 0.1617, 0.8383, 0.8935], ["Cr", "9b", 0.1632, 0.8368, 0.3967], ["Ge", "3a", 0, 0, 0.6251], ["S", "3a", 0, 0, 0.1918], ["S", "3a", 0, 0, 0.4341], ["S", "3a", 0, 0, 0.6912], ["S", "3a", 0, 0, 0.9329], ["S", "9b", 0.1574, 0.8426, 0.2692], ["S", "9b", 0.1571, 0.8429, 0.7688], ["S", "9b", 0.1771, 0.8229, 0.0223], ["S", "9b", 0.1775, 0.8225, 0.5209]], "relaxed_in": "r²SCAN", "starting_structure": "a guess, made by putting other elements into another crystal's structure, and relaxing or resizing it with learned potentials"}, "values": {"mean_charges_e": {"Cu": 0.62, "Cr": 1.4, "Ge": 1.37, "S": -0.9}, "charges_of_unlike_sites_e": {"S1": -0.91, "S2": -0.86, "S3": -0.88, "S4": -0.95, "S5": -0.9, "S6": -0.9, "S7": -0.91, "S8": -0.89}, "mean_basin_volumes_Å3": {"Cu": 13.7, "Cr": 9.6, "Ge": 14.0, "S": 22.2}}, "ground_state": {"method": "r²SCAN", "program": "our DFT code", "energy_above_hull_meV_per_atom": 0, "magnetic_order": "antiferromagnetic", "kind_of_order_is_decided_in_this_method": false}, "notes_on_the_results": {"notes": ["The remaining notes are on the crystal's structure and ground state.", "The magnetic order is undecided, since the lowest states are too close to rank with confidence."]}, "run_times": {"this_property": ["Our DFT code, r²SCAN single point with Bader charges (56 atoms, 128 k-points, spin-polarised): 4.6 min on 16 vCPUs (AMD EPYC)."]}}